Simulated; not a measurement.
{"material": "F-43m ZnS(100) on P-4m2 AlInAs₂(001) [zincblende (100)]", "family": "junctions of semiconductors and insulators", "design": {"substrate": "AlInAs2", "film": "ZnS", "fit": 1}, "method": "One abrupt interface between two stoichiometric slabs in vacuum, at 0 K, with the film strained to the substrate. Indices are on the axes of each space group's standard setting. Each crystal was relaxed beforehand in r²SCAN+rVV10 in VASP. The learned potential PET-MAD ranked its faces and endings, and with D3 chose the arrangement, and but for magnetic metals and some other magnets set the film's thinning and inner displacements and each slab's far face, which DFT holds as they are. r²SCAN+rVV10 in our DFT code (PAW, 480 eV, dipole correction) relaxed up to 6 Å on each side of the interface, and the same atoms of each slab alone, for up to three pairs of endings. The values are those of the pair with the highest work of separation less the cost of its two cuts, which is the potential's less what the bare slabs gain in DFT. Band edges are those of the unstrained bulk crystals in HSE06, plus any spin–orbit shift from r²SCAN in VASP, lined up by the atoms' potentials in each slab's middle, and followed to the interface along any field there.", "check_against_measurements": {"summary": "The valence offsets were compared with published measurements on 103 pairs, whatever face was measured, and the conduction offsets on 40, many of them derived from measured gaps. They were 0.91 and 0.93 eV off (root mean square). Half of the valence offsets were within 0.38 eV, but 19 missed by over 1 eV, and the worst by 3.9 eV. Sorted afterwards, those with a face that is said to be made neutral by a partly filled plane, or with a warning of a field, did no better than predicting no change, and those with a gap of over 6 eV were about 1.2 eV off. The work and the dipole are unchecked. About a fifth of the library was added after this comparison: most of its magnets, ordered alloys and semimetals, every crystal of over 24 atoms, and those with Pr, Nd or a noble gas.", "properties": {"valence offset": {"bar": "missed, with a mean error in a change of 0.92 eV, against a bar of 0.35 and 1.76 for predicting no change", "least_change_taken_as_resolved": "0.95 eV"}, "conduction offset": {"bar": "missed, with a mean error in a change of 0.70 eV, against a bar of 0.35 and 1.42 for predicting no change", "least_change_taken_as_resolved": "0.95 eV"}}}, "warnings": ["Under this face, AlInAs₂'s ordered cell has planes with unlike shares of In and Al, where a random alloy's are alike. So its bare levels and the values belong to this ordering and ending, and needn't be the alloy's.", "AlInAs₂ is a small ordered cell, which stands for a crystal whose mixed atoms are usually disordered. Its gap and band edges may differ from a random one's by a few tenths of an eV.", "Nothing tests how far the two crystals would react in time, or whether this interface could be grown. Other faces, endings or oxygen contents can give very different values."], "caution": "Some of these results are doubtful; see the notes after them.", "substrate": {"formula": "AlInAs2", "space_group": "P-4m2", "lattice_lengths_A": [4.14, 4.14, 5.898], "face": "(001)", "cells_in_the_ending": 2, "outer_planes_before_relaxing": "In, As₂ at 1.6 Å, Al₂ at 2.9 Å", "on_the_relaxed_bare_face": "each element's outermost atom lies at a depth of 0.0 Å for In, 0.3 Å for As and 1.7 Å for Al", "hse06_gap_eV": 1.4, "r2scan_rvv10_gap_without_spin_orbit_coupling_eV": 1.22, "spin_orbit_coupling_included": true, "bare_ionisation_energy_eV": 4.9, "bare_electron_affinity_eV": 3.5}, "film": {"formula": "ZnS", "space_group": "F-43m", "lattice_lengths_A": [5.37, 5.37, 5.37], "face": "(100)", "cells_in_the_ending": 2, "outer_planes_before_relaxing": "Zn, S₂ at 1.3 Å, Zn₂ at 2.7 Å", "on_the_relaxed_bare_face": "each element's outermost atom lies at a depth of 0.0 Å for Zn and 0.2 Å for S", "note": "The lattice lengths are the unstrained crystal's, and the bare levels the strained film's.", "hse06_gap_eV": 3.4, "r2scan_rvv10_gap_without_spin_orbit_coupling_eV": 2.7, "spin_orbit_coupling_included": true, "bare_ionisation_energy_eV": 6.23, "bare_electron_affinity_eV": 2.83}, "fit": "10 cells of ZnS(100) on 8 of AlInAs₂(001), with [02-1] along [110], in 137.1 Å² and 268 atoms; the film is strained by −2.5% and −2.5% in the plane and +3.0% along its normal", "values": {"valence_offset_eV": -1.01, "conduction_offset_eV": 1.0, "work_of_separation_J_per_m2": 0.66, "shortest_distance_across_A": 2.43, "interface_dipole_eV": 0.32, "alignment": "straddling (type I), with the lower conduction edge in AlInAs₂ and the higher valence edge in AlInAs₂"}, "standard_errors": {}, "definitions": {"valence_offset_eV": "The film's valence edge less the substrate's.", "conduction_offset_eV": "The film's conduction edge less the substrate's.", "work_of_separation_J_per_m2": "The energy to part the interface into two relaxed slabs, with the film still strained.", "shortest_distance_across_A": "The shortest distance between an atom of the substrate and one of the film.", "interface_dipole_eV": "How far joining raises the film's levels against the substrate's, from where a common vacuum level puts them."}, "search": ["the learned potential PET-MAD, with D3's dispersion, relaxed 32 placings of 2 pairs of endings, and has a work of separation of 0.65 J/m² for this one", "AlInAs₂(001) is made neutral by a partly filled outer plane, and ends, before relaxing and in 2 cells of its face, in In, As₂ at 1.6 Å, Al₂ at 2.9 Å", "ZnS(100) is made neutral by a partly filled outer plane, and ends, before relaxing and in 2 cells of its face, in Zn, S₂ at 1.3 Å, Zn₂ at 2.7 Å", "AlInAs₂'s indices are on its ordered cell's axes, and its (001) is the (100) face of its parent zincblende"], "other_endings": ["in the same DFT with ZnS ending in S, Zn₂ at 1.3 Å, S₂ at 2.7 Å, which ranks 0.53 J/m² behind: valence offset −2.78 eV, conduction offset −0.77 eV, dipole +0.43 eV and work of separation 0.40 J/m², with a bare ionisation energy of 8.11 eV for ZnS and S–In nearest across (its joined cell's furthest atom, of In, moved 1.35 Å; less sure, for a rearranged joined cell and a rearranged bare slab)"], "bonding": "shortest distance across 2.43 Å (Zn–As, the film's atom first); contacts within 1.17 times their covalent radii and 0.7 Å of both atoms' shortest: Zn–As 3.6 per nm² at 2.43–2.63 Å, S–In 2.9 per nm² at 2.49–2.64 Å, Zn–In 1.5 per nm² at 2.94–3.01 Å", "structure": {"cell_A": [[8.28, 8.28, 0.0], [-8.28, 8.28, 0.0], [0.0, 0.0, 56.0]], "symbols": "In As As Al Al As As In In As As Al Al As As In In As As Al Al As As In In As As Al Al As As In In As As Al Al As As In In As As Al Al As As In In As As Al Al As As In In As As Al Al As As In In As As Al Al As As In In As As Al Al As As In In As As Al Al As As In In As As Al Al As As In In As As Al Al As As In In As As Al Al As As In In As As Al Al As As In In As As Al Al As As In Zn S S Zn Zn S S Zn Zn S S Zn Zn S S Zn Zn S S Zn Zn S S Zn Zn S S Zn Zn S S Zn Zn S S Zn Zn S S Zn Zn S S Zn Zn S S Zn Zn S S Zn Zn S S Zn Zn S S Zn Zn S S Zn Zn S S Zn Zn S S Zn Zn S S Zn Zn S S Zn Zn S S Zn Zn S S Zn Zn S S Zn Zn S S Zn Zn S S Zn Zn S S Zn Zn S S Zn Zn S S Zn Zn S S Zn Zn S S Zn Zn S S Zn Zn S S Zn Zn S S Zn Zn S S Zn Zn S S Zn", "substrate_atoms": 128, "positions_from_the_learned_potential_A": [[-0.0, 0.01, 7.56], [0.0, 5.82, 7.76], [-0.0, 2.47, 7.76], [-6.21, 10.35, 9.18], [2.07, 6.21, 9.18], [2.09, 4.14, 10.56], [-2.09, 4.14, 10.56], [0.0, 0.0, 12.15], [0.0, 4.14, 12.15], [0.0, 6.21, 13.76], [0.0, 2.07, 13.76], [2.07, 2.07, 15.1], [2.07, 6.21, 15.1], [2.07, 4.14, 16.45], [-2.07, 4.14, 16.45], [0.0, 0.0, 18.05], [0.0, 4.14, 18.05], [0.0, 6.21, 19.65], [0.0, 2.07, 19.65], [2.07, 2.07, 21.0], [2.07, 6.21, 21.0], [2.07, 4.14, 22.35], [-2.07, 4.14, 22.35], [0.0, 0.0, 23.95], [0.0, 4.14, 23.95], [0.01, 6.21, 25.59], [0.01, 2.1, 25.52], [-6.24, 10.16, 26.91], [2.1, 6.12, 26.92], [2.35, 3.97, 28.28], [-2.31, 4.26, 28.18], [-0.03, 4.35, 29.22], [-4.14, 4.15, 7.56], [-4.14, 9.96, 7.76], [-4.14, 6.61, 7.76], [-2.07, 6.21, 9.18], [-2.07, 10.35, 9.18], [-2.05, 8.28, 10.56], [-6.23, 8.28, 10.56], [-4.14, 4.14, 12.15], [-4.14, 8.28, 12.15], [-4.14, 10.35, 13.76], [-4.14, 6.21, 13.76], [-2.07, 6.21, 15.1], [-2.07, 10.35, 15.1], [-2.07, 8.28, 16.45], [-6.21, 8.28, 16.45], [-4.14, 4.14, 18.05], [-4.14, 8.28, 18.05], [-4.14, 10.35, 19.65], [-4.14, 6.21, 19.65], [-2.07, 6.21, 21.0], [-2.07, 10.35, 21.0], [-2.07, 8.28, 22.35], [-6.21, 8.28, 22.35], [-4.14, 4.14, 23.95], [-4.14, 8.28, 23.95], [-4.19, 10.35, 25.53], [-4.08, 6.24, 25.53], [-2.07, 6.38, 26.95], [-2.19, 10.53, 26.96], [-2.25, 8.48, 28.37], [-6.74, 8.12, 28.22], [-4.63, 8.1, 29.62], [4.14, 4.15, 7.56], [4.14, 9.96, 7.76], [4.14, 6.61, 7.76], [-2.07, 14.49, 9.18], [6.21, 10.35, 9.18], [6.23, 8.28, 10.56], [2.05, 8.28, 10.56], [4.14, 4.14, 12.15], [4.14, 8.28, 12.15], [4.14, 10.35, 13.76], [4.14, 6.21, 13.76], [6.21, 6.21, 15.1], [6.21, 10.35, 15.1], [6.21, 8.28, 16.45], [2.07, 8.28, 16.45], [4.14, 4.14, 18.05], [4.14, 8.28, 18.05], [4.14, 10.35, 19.65], [4.14, 6.21, 19.65], [6.21, 6.21, 21.0], [6.21, 10.35, 21.0], [6.21, 8.28, 22.35], [2.07, 8.28, 22.35], [4.14, 4.14, 23.95], [4.14, 8.28, 23.95], [4.11, 10.32, 25.57], [4.18, 6.22, 25.57], [-1.93, 14.53, 26.87], [-2.04, 2.07, 26.86], [6.69, 8.34, 28.25], [1.7, 8.14, 28.34], [4.23, 8.22, 28.35], [-0.0, 8.29, 7.56], [0.0, 14.1, 7.76], [-0.0, 10.75, 7.76], [2.07, 10.35, 9.18], [2.07, 14.49, 9.18], [2.09, 12.42, 10.56], [-2.09, 12.42, 10.56], [0.0, 8.28, 12.15], [0.0, 12.42, 12.15], [0.0, 14.49, 13.76], [-0.0, 10.35, 13.76], [2.07, 10.35, 15.1], [-6.21, 6.21, 15.1], [2.07, 12.42, 16.45], [-2.07, 12.42, 16.45], [0.0, 8.28, 18.05], [0.0, 12.42, 18.05], [0.0, 14.49, 19.65], [-0.0, 10.35, 19.65], [2.07, 10.35, 21.0], [-6.21, 6.21, 21.0], [2.07, 12.42, 22.35], [-2.07, 12.42, 22.35], [0.0, 8.28, 23.95], [0.0, 12.42, 23.95], [0.09, 14.45, 25.5], [-0.07, 10.35, 25.61], [2.02, 10.34, 26.94], [-6.13, 6.18, 26.88], [2.48, 12.36, 28.31], [-2.35, 12.59, 28.36], [0.07, 12.45, 29.08], [5.55, 7.04, 48.44], [7.43, 7.98, 48.21], [0.37, 12.72, 48.21], [6.38, 9.52, 46.78], [-0.25, 14.49, 46.78], [-1.91, 13.68, 45.39], [-6.86, 7.02, 45.39], [5.55, 7.04, 44.0], [-7.69, 8.69, 44.02], [7.21, 7.87, 42.63], [0.59, 12.83, 42.63], [-5.21, 7.87, 41.25], [-0.24, 14.49, 41.25], [-1.9, 13.66, 39.87], [-6.87, 7.04, 39.87], [5.55, 7.04, 38.48], [-7.69, 8.7, 38.48], [7.21, 7.87, 37.1], [0.59, 12.83, 37.1], [-5.22, 7.86, 35.71], [-0.25, 14.49, 35.69], [-1.93, 13.72, 34.25], [-6.86, 7.07, 34.25], [2.41, 13.73, 32.91], [-7.66, 8.84, 32.93], [7.07, 8.24, 31.62], [0.61, 12.71, 31.64], [-0.32, 14.63, 31.61], [2.24, 13.66, 48.44], [-4.16, 6.32, 48.21], [5.33, 11.07, 48.21], [-5.21, 7.87, 46.78], [-3.56, 4.56, 46.78], [3.06, 12.02, 45.39], [-1.89, 5.37, 45.39], [2.24, 13.66, 44.0], [-2.73, 7.04, 44.02], [-4.38, 6.21, 42.63], [-2.73, 2.9, 42.63], [-0.24, 6.21, 41.25], [-3.55, 4.56, 41.25], [3.07, 12.01, 39.87], [-1.9, 5.38, 39.87], [2.24, 13.66, 38.48], [-2.73, 7.04, 38.48], [-4.38, 6.21, 37.1], [-2.73, 2.9, 37.1], [-0.27, 6.18, 35.71], [-3.55, 4.55, 35.73], [3.06, 12.07, 34.34], [-1.9, 5.3, 34.32], [-1.27, 3.6, 32.86], [-2.61, 6.96, 32.9], [-4.29, 6.2, 31.36], [5.42, 11.02, 31.46], [-3.86, 4.26, 30.09], [-4.38, 10.35, 48.44], [-2.51, 11.29, 48.21], [-1.29, 7.76, 48.21], [-3.56, 12.83, 46.78], [-1.9, 9.52, 46.78], [-3.56, 8.71, 45.39], [-0.24, 10.33, 45.39], [-4.38, 10.35, 44.0], [-1.07, 12.01, 44.02], [-2.73, 11.18, 42.63], [-1.07, 7.87, 42.63], [1.41, 11.18, 41.25], [-1.9, 9.52, 41.25], [-3.55, 8.7, 39.87], [-0.24, 10.35, 39.87], [-4.38, 10.35, 38.48], [-1.07, 12.01, 38.48], [-2.73, 11.18, 37.1], [-1.07, 7.87, 37.1], [1.43, 11.2, 35.73], [-1.93, 9.5, 35.75], [-3.5, 8.57, 34.34], [-0.27, 10.36, 34.43], [0.57, 8.7, 33.08], [-1.18, 11.9, 33.01], [-2.65, 11.09, 31.47], [-0.78, 7.51, 31.66], [-1.72, 9.21, 30.61], [0.58, 8.69, 48.44], [2.46, 9.63, 48.21], [3.68, 6.1, 48.21], [1.41, 11.18, 46.78], [3.07, 7.87, 46.78], [1.41, 7.05, 45.39], [4.73, 8.68, 45.39], [0.59, 8.69, 44.0], [3.9, 10.35, 44.02], [2.24, 9.52, 42.63], [3.9, 6.21, 42.63], [6.38, 9.52, 41.25], [3.07, 7.87, 41.25], [1.41, 7.04, 39.87], [4.73, 8.7, 39.87], [0.59, 8.7, 38.48], [3.9, 10.35, 38.48], [2.24, 9.52, 37.1], [3.9, 6.21, 37.1], [6.39, 9.52, 35.71], [3.07, 7.87, 35.75], [1.43, 7.01, 34.4], [4.67, 8.75, 34.37], [5.4, 7.16, 32.89], [3.82, 10.37, 32.93], [2.0, 9.82, 31.67], [3.83, 6.22, 31.42], [2.48, 7.89, 30.72], [-1.07, 3.73, 48.44], [0.8, 4.67, 48.21], [-6.26, 9.41, 48.21], [-0.24, 6.21, 46.78], [1.41, 2.9, 46.78], [-0.25, 2.08, 45.39], [3.07, 3.71, 45.39], [-1.07, 3.73, 44.0], [2.24, 5.38, 44.02], [0.59, 4.56, 42.63], [-6.04, 9.52, 42.63], [-3.55, 12.83, 41.25], [1.41, 2.9, 41.25], [-0.24, 2.07, 39.87], [3.07, 3.73, 39.87], [-1.07, 3.73, 38.48], [2.24, 5.38, 38.48], [0.59, 4.56, 37.1], [-6.04, 9.52, 37.1], [-3.53, 12.86, 35.71], [1.45, 2.93, 35.71], [-0.23, 2.13, 34.35], [3.13, 3.71, 34.3], [-4.17, 10.31, 33.02], [2.32, 5.45, 32.98], [0.6, 4.41, 31.64], [-5.79, 9.5, 31.56], [2.37, 3.25, 30.59]], "relaxed_positions_A": [[-0.0, 0.01, 7.56], [0.0, 5.82, 7.76], [-0.0, 2.47, 7.76], [-6.21, 10.35, 9.18], [2.07, 6.21, 9.18], [2.09, 4.14, 10.56], [-2.09, 4.14, 10.56], [0.0, 0.0, 12.15], [0.0, 4.14, 12.15], [0.0, 6.21, 13.76], [0.0, 2.07, 13.76], [2.07, 2.07, 15.1], [2.07, 6.21, 15.1], [2.07, 4.14, 16.45], [-2.07, 4.14, 16.45], [0.0, 0.0, 18.05], [0.0, 4.14, 18.05], [0.0, 6.21, 19.65], [0.0, 2.07, 19.65], [2.07, 2.07, 21.0], [2.07, 6.21, 21.0], [2.07, 4.14, 22.35], [-2.07, 4.14, 22.35], [0.0, 0.0, 23.95], [0.0, 4.14, 23.95], [0.01, 6.21, 25.59], [0.0, 2.09, 25.52], [-6.25, 10.17, 26.9], [2.1, 6.12, 26.91], [2.34, 3.97, 28.28], [-2.31, 4.26, 28.17], [-0.04, 4.39, 29.26], [-4.14, 4.15, 7.56], [-4.14, 9.96, 7.76], [-4.14, 6.61, 7.76], [-2.07, 6.21, 9.18], [-2.07, 10.35, 9.18], [-2.05, 8.28, 10.56], [-6.23, 8.28, 10.56], [-4.14, 4.14, 12.15], [-4.14, 8.28, 12.15], [-4.14, 10.35, 13.76], [-4.14, 6.21, 13.76], [-2.07, 6.21, 15.1], [-2.07, 10.35, 15.1], [-2.07, 8.28, 16.45], [-6.21, 8.28, 16.45], [-4.14, 4.14, 18.05], [-4.14, 8.28, 18.05], [-4.14, 10.35, 19.65], [-4.14, 6.21, 19.65], [-2.07, 6.21, 21.0], [-2.07, 10.35, 21.0], [-2.07, 8.28, 22.35], [-6.21, 8.28, 22.35], [-4.14, 4.14, 23.95], [-4.14, 8.28, 23.95], [-4.19, 10.35, 25.53], [-4.07, 6.23, 25.53], [-2.07, 6.38, 26.95], [-2.2, 10.53, 26.95], [-2.26, 8.49, 28.38], [-6.72, 8.11, 28.2], [-4.63, 8.09, 29.65], [4.14, 4.15, 7.56], [4.14, 9.96, 7.76], [4.14, 6.61, 7.76], [-2.07, 14.49, 9.18], [6.21, 10.35, 9.18], [6.23, 8.28, 10.56], [2.05, 8.28, 10.56], [4.14, 4.14, 12.15], [4.14, 8.28, 12.15], [4.14, 10.35, 13.76], [4.14, 6.21, 13.76], [6.21, 6.21, 15.1], [6.21, 10.35, 15.1], [6.21, 8.28, 16.45], [2.07, 8.28, 16.45], [4.14, 4.14, 18.05], [4.14, 8.28, 18.05], [4.14, 10.35, 19.65], [4.14, 6.21, 19.65], [6.21, 6.21, 21.0], [6.21, 10.35, 21.0], [6.21, 8.28, 22.35], [2.07, 8.28, 22.35], [4.14, 4.14, 23.95], [4.14, 8.28, 23.95], [4.11, 10.33, 25.57], [4.19, 6.22, 25.57], [-1.93, 14.52, 26.86], [-2.04, 2.07, 26.86], [6.7, 8.33, 28.26], [1.69, 8.14, 28.34], [4.24, 8.21, 28.41], [-0.0, 8.29, 7.56], [0.0, 14.1, 7.76], [-0.0, 10.75, 7.76], [2.07, 10.35, 9.18], [2.07, 14.49, 9.18], [2.09, 12.42, 10.56], [-2.09, 12.42, 10.56], [0.0, 8.28, 12.15], [0.0, 12.42, 12.15], [0.0, 14.49, 13.76], [0.0, 10.35, 13.76], [2.07, 10.35, 15.1], [-6.21, 6.21, 15.1], [2.07, 12.42, 16.45], [-2.07, 12.42, 16.45], [0.0, 8.28, 18.05], [0.0, 12.42, 18.05], [0.0, 14.49, 19.65], [0.0, 10.35, 19.65], [2.07, 10.35, 21.0], [-6.21, 6.21, 21.0], [2.07, 12.42, 22.35], [-2.07, 12.42, 22.35], [0.0, 8.28, 23.95], [0.0, 12.42, 23.95], [0.1, 14.46, 25.49], [-0.07, 10.35, 25.6], [2.02, 10.33, 26.93], [-6.12, 6.16, 26.87], [2.47, 12.35, 28.31], [-2.36, 12.59, 28.36], [0.06, 12.42, 29.1], [5.55, 7.04, 48.45], [7.43, 7.98, 48.22], [0.37, 12.72, 48.22], [6.38, 9.52, 46.79], [-0.24, 14.49, 46.79], [-1.9, 13.68, 45.4], [-6.86, 7.02, 45.4], [5.56, 7.04, 44.0], [-7.69, 8.69, 44.03], [7.21, 7.87, 42.64], [0.59, 12.83, 42.64], [-5.21, 7.87, 41.26], [-0.24, 14.49, 41.26], [-1.9, 13.66, 39.88], [-6.86, 7.04, 39.88], [5.56, 7.04, 38.49], [-7.69, 8.69, 38.49], [7.21, 7.87, 37.11], [0.59, 12.83, 37.11], [-5.21, 7.86, 35.72], [-0.24, 14.49, 35.69], [-1.93, 13.72, 34.27], [-6.86, 7.07, 34.26], [2.4, 13.73, 32.92], [-7.66, 8.83, 32.93], [7.07, 8.25, 31.62], [0.61, 12.72, 31.65], [-0.32, 14.63, 31.55], [2.24, 13.66, 48.45], [-4.16, 6.32, 48.22], [5.33, 11.07, 48.22], [-5.21, 7.87, 46.79], [-3.56, 4.55, 46.79], [3.06, 12.02, 45.4], [-1.89, 5.37, 45.4], [2.24, 13.66, 44.0], [-2.72, 7.04, 44.03], [-4.38, 6.21, 42.64], [-2.72, 2.9, 42.64], [-0.24, 6.21, 41.26], [-3.55, 4.55, 41.26], [3.07, 12.01, 39.88], [-1.9, 5.38, 39.88], [2.24, 13.66, 38.49], [-2.72, 7.04, 38.49], [-4.38, 6.21, 37.11], [-2.72, 2.9, 37.11], [-0.27, 6.18, 35.72], [-3.56, 4.55, 35.74], [3.06, 12.06, 34.35], [-1.9, 5.3, 34.34], [-1.26, 3.61, 32.87], [-2.61, 6.95, 32.9], [-4.29, 6.19, 31.37], [5.43, 11.03, 31.46], [-3.87, 4.26, 30.08], [-4.38, 10.35, 48.45], [-2.51, 11.29, 48.22], [-1.29, 7.76, 48.22], [-3.56, 12.83, 46.79], [-1.9, 9.52, 46.79], [-3.56, 8.71, 45.4], [-0.24, 10.33, 45.4], [-4.38, 10.35, 44.0], [-1.07, 12.01, 44.03], [-2.72, 11.18, 42.64], [-1.07, 7.87, 42.64], [1.42, 11.18, 41.26], [-1.9, 9.52, 41.26], [-3.55, 8.69, 39.88], [-0.24, 10.35, 39.88], [-4.38, 10.35, 38.49], [-1.07, 12.01, 38.49], [-2.72, 11.18, 37.11], [-1.07, 7.87, 37.11], [1.43, 11.19, 35.73], [-1.93, 9.5, 35.76], [-3.5, 8.57, 34.35], [-0.28, 10.36, 34.43], [0.57, 8.71, 33.07], [-1.18, 11.91, 33.02], [-2.67, 11.1, 31.48], [-0.79, 7.52, 31.66], [-1.72, 9.24, 30.62], [0.59, 8.69, 48.45], [2.46, 9.63, 48.22], [3.68, 6.1, 48.22], [1.41, 11.18, 46.79], [3.07, 7.87, 46.79], [1.41, 7.05, 45.4], [4.73, 8.68, 45.4], [0.59, 8.69, 44.0], [3.9, 10.35, 44.03], [2.24, 9.52, 42.64], [3.9, 6.21, 42.64], [6.38, 9.52, 41.26], [3.07, 7.87, 41.26], [1.42, 7.04, 39.88], [4.73, 8.69, 39.88], [0.59, 8.69, 38.49], [3.9, 10.35, 38.49], [2.24, 9.52, 37.11], [3.9, 6.21, 37.11], [6.39, 9.52, 35.72], [3.07, 7.87, 35.76], [1.43, 7.02, 34.41], [4.67, 8.75, 34.38], [5.4, 7.16, 32.9], [3.83, 10.37, 32.93], [2.0, 9.81, 31.66], [3.84, 6.21, 31.42], [2.47, 7.87, 30.74], [-1.07, 3.73, 48.45], [0.8, 4.66, 48.22], [-6.26, 9.41, 48.22], [-0.24, 6.21, 46.79], [1.41, 2.9, 46.79], [-0.25, 2.08, 45.4], [3.08, 3.71, 45.4], [-1.07, 3.73, 44.0], [2.24, 5.38, 44.03], [0.59, 4.55, 42.64], [-6.04, 9.52, 42.64], [-3.55, 12.83, 41.26], [1.42, 2.9, 41.26], [-0.24, 2.07, 39.88], [3.07, 3.73, 39.88], [-1.07, 3.73, 38.49], [2.24, 5.38, 38.49], [0.59, 4.55, 37.11], [-6.04, 9.52, 37.11], [-3.53, 12.85, 35.72], [1.44, 2.93, 35.72], [-0.23, 2.12, 34.36], [3.12, 3.71, 34.32], [-4.17, 10.31, 33.03], [2.33, 5.45, 33.0], [0.62, 4.41, 31.66], [-5.79, 9.51, 31.56], [2.41, 3.28, 30.61]], "largest_force_eV_per_A": 0.029}, "notes_on_the_results": {"known_limit": "Our DFT code often warns that a k-mesh, which is shifted off Γ, lacks the crystal's symmetry. For 107 bulk crystals with that warning, the HSE06 gaps were within 0.1 eV of VASP's. Its effect on the slabs is untested. ", "warnings": ["AlInAs₂'s bare levels, and so the dipole, are those of its partly filled plane, and may be far from a real surface's. So may the line-up, where the crystals hardly bond.", "ZnS's bare levels, and so the dipole, are those of its partly filled plane, and may be far from a real surface's. So may the line-up, where the crystals hardly bond.", "The joined cell has rearranged, moving an atom of In in AlInAs₂ by 1.4 Å and an atom of Zn in ZnS by 1.4 Å, and another search could end elsewhere.", "Alone, the slab of AlInAs₂ has rearranged, moving an atom of In by 1.2 Å. Its bare levels are that slab's, and the work is measured against it."]}, "run_times": ["structure search with the learned potential PET-MAD and D3 (268 atoms): 690 s on 16 vCPUs (AMD EPYC).", "r²SCAN+rVV10 potentials and edges of a bulk crystal in our DFT code, 2 runs (2 to 4 atoms): 4 s each on 16 vCPUs (AMD EPYC).", "HSE06 band edges of a bulk crystal in our DFT code, 2 runs (2 to 4 atoms): 7 to 9 s each on 16 vCPUs (AMD EPYC, Intel Xeon).", "r²SCAN+rVV10 relaxation of a slab in our DFT code, 5 runs (128 to 268 atoms): 184 to 1,491 s each on 16 vCPUs (AMD EPYC).", "r²SCAN+rVV10 single point of a slab in our DFT code, 5 runs (128 to 268 atoms): 73 to 393 s each on 16 vCPUs (AMD EPYC)."]}